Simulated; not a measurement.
{"material": "P2₁/m ZrSe₃(001) on P6₃mc ZnO(11-20)", "family": "junctions of semiconductors and insulators", "design": {"substrate": "ZnO", "film": "ZrSe3", "fit": 1}, "method": "One abrupt interface between two stoichiometric slabs in vacuum, at 0 K, with the film strained to the substrate. Indices are on the axes of each space group's standard setting. Each crystal was relaxed beforehand in r²SCAN+rVV10 in VASP. The learned potential PET-MAD ranked its faces and endings, and with D3 chose the arrangement, and but for magnetic metals and some other magnets set the film's thinning and inner displacements and each slab's far face, which DFT holds as they are. r²SCAN+rVV10 in our DFT code (PAW, 480 eV, dipole correction) relaxed up to 6 Å on each side of the interface, and the same atoms of each slab alone, for up to three pairs of endings. The values are those of the pair with the highest work of separation less the cost of its two cuts, which is the potential's less what the bare slabs gain in DFT. Band edges are those of the unstrained bulk crystals in HSE06, plus any spin–orbit shift from r²SCAN in VASP, lined up by the atoms' potentials in each slab's middle, and followed to the interface along any field there.", "check_against_measurements": {"summary": "The valence offsets were compared with published measurements on 103 pairs, whatever face was measured, and the conduction offsets on 40, many of them derived from measured gaps. They were 0.91 and 0.93 eV off (root mean square). Half of the valence offsets were within 0.38 eV, but 19 missed by over 1 eV, and the worst by 3.9 eV. Sorted afterwards, those with a face that is said to be made neutral by a partly filled plane, or with a warning of a field, did no better than predicting no change, and those with a gap of over 6 eV were about 1.2 eV off. The work and the dipole are unchecked. About a fifth of the library was added after this comparison: most of its magnets, ordered alloys and semimetals, every crystal of over 24 atoms, and those with Pr, Nd or a noble gas.", "properties": {"valence offset": {"bar": "missed, with a mean error in a change of 0.92 eV, against a bar of 0.35 and 1.76 for predicting no change", "least_change_taken_as_resolved": "0.95 eV"}, "conduction offset": {"bar": "missed, with a mean error in a change of 0.70 eV, against a bar of 0.35 and 1.42 for predicting no change", "least_change_taken_as_resolved": "0.95 eV"}}}, "warnings": ["Nothing tests how far the two crystals would react in time, or whether this interface could be grown. Other faces, endings or oxygen contents can give very different values."], "substrate": {"formula": "ZnO", "space_group": "P6_3mc", "lattice_lengths_A": [3.232, 3.232, 5.202], "face": "(11-20)", "cells_in_the_ending": 1, "outer_planes_before_relaxing": "Zn₂O₂, Zn₂O₂ at 1.6 Å", "on_the_relaxed_bare_face": "each element's outermost atom lies at a depth of 0.0 Å for O and 0.2 Å for Zn", "hse06_gap_eV": 2.52, "r2scan_rvv10_gap_without_spin_orbit_coupling_eV": 1.19, "spin_orbit_coupling_included": true, "bare_ionisation_energy_eV": 7.15, "bare_electron_affinity_eV": 4.63}, "film": {"formula": "ZrSe3", "space_group": "P2_1/m", "lattice_lengths_A": [5.418, 3.761, 9.544], "face": "(001)", "cells_in_the_ending": 1, "outer_planes_before_relaxing": "Se₂, Zr at 1.7 Å, Se at 2.6 Å", "on_the_relaxed_bare_face": "each element's outermost atom lies at a depth of 0.0 Å for Se and 1.7 Å for Zr", "note": "The lattice lengths are the unstrained crystal's, and the bare levels the strained film's.", "hse06_gap_eV": 0.95, "r2scan_rvv10_gap_without_spin_orbit_coupling_eV": 0.56, "spin_orbit_coupling_included": true, "bare_ionisation_energy_eV": 5.63, "bare_electron_affinity_eV": 4.69}, "fit": "3 cells of ZrSe₃(001) on 2 of ZnO(11-20), with [100] along [0001], in 58.2 Å² and 184 atoms; the film is strained by −0.8% and −4.0% in the plane and +2.2% along its normal", "values": {"valence_offset_eV": 0.72, "conduction_offset_eV": -0.85, "work_of_separation_J_per_m2": 0.42, "shortest_distance_across_A": 2.77, "interface_dipole_eV": -0.79, "alignment": "straddling (type I), with the lower conduction edge in ZrSe₃ and the higher valence edge in ZrSe₃"}, "standard_errors": {}, "definitions": {"valence_offset_eV": "The film's valence edge less the substrate's.", "conduction_offset_eV": "The film's conduction edge less the substrate's.", "work_of_separation_J_per_m2": "The energy to part the interface into two relaxed slabs, with the film still strained.", "shortest_distance_across_A": "The shortest distance between an atom of the substrate and one of the film.", "interface_dipole_eV": "How far joining raises the film's levels against the substrate's, from where a common vacuum level puts them."}, "search": ["the learned potential PET-MAD, with D3's dispersion, relaxed 32 placings, and has a work of separation of 0.47 J/m² for this one", "ZnO ends, before relaxing and in one cell of its face, in Zn₂O₂, Zn₂O₂ at 1.6 Å", "ZrSe₃ ends, before relaxing and in one cell of its face, in Se₂, Zr at 1.7 Å, Se at 2.6 Å"], "other_endings": [], "bonding": "shortest distance across 2.77 Å (Se–Zn, the film's atom first); contacts within 1.17 times their covalent radii and 0.7 Å of both atoms' shortest: Se–Zn 1.7 per nm² at 2.77 Å", "structure": {"cell_A": [[5.202, 0.0, 0.0], [0.0, 11.196, 0.0], [0.0, 0.0, 64.0]], "symbols": "Zn Zn O O Zn Zn O O Zn Zn O O Zn Zn O O Zn Zn O O Zn Zn O O Zn Zn O O Zn Zn O O Zn Zn O O Zn Zn O O Zn Zn O O Zn Zn O O Zn Zn O O Zn Zn O O Zn Zn O O Zn Zn O O Zn Zn O O Zn Zn O O Zn Zn O O Zn Zn O O Zn Zn O O Zn Zn O O Zn Zn O O Zn Zn O O Zn Zn O O Zn Zn O O Zn Zn O O Zn Zn O O Se Se Zr Se Se Zr Se Se Se Se Zr Se Se Zr Se Se Se Se Zr Se Se Zr Se Se Se Se Zr Se Se Zr Se Se Se Se Zr Se Se Zr Se Se Se Se Zr Se Se Zr Se Se Se Se Zr Se Se Zr Se Se Se Se Zr Se Se Zr Se Se Se Se Zr Se Se Zr Se Se", "substrate_atoms": 112, "positions_from_the_learned_potential_A": [[5.06, 0.71, 7.6], [2.47, 4.9, 7.6], [3.24, 0.98, 7.35], [0.64, 4.63, 7.35], [5.2, 3.69, 8.92], [2.6, 1.91, 8.92], [3.23, 3.76, 8.97], [0.63, 1.84, 8.97], [5.19, 0.92, 10.6], [2.59, 4.68, 10.6], [3.22, 0.95, 10.57], [0.62, 4.65, 10.57], [0.0, 3.73, 12.19], [2.6, 1.87, 12.19], [3.23, 3.73, 12.19], [0.63, 1.87, 12.19], [0.0, 0.93, 13.81], [2.6, 4.66, 13.81], [3.23, 0.93, 13.81], [0.63, 4.66, 13.81], [0.0, 3.73, 15.42], [2.6, 1.87, 15.42], [3.23, 3.73, 15.42], [0.63, 1.87, 15.42], [0.0, 0.93, 17.04], [2.6, 4.66, 17.04], [3.23, 0.93, 17.04], [0.63, 4.66, 17.04], [0.0, 3.73, 18.66], [2.6, 1.87, 18.66], [3.23, 3.73, 18.66], [0.63, 1.87, 18.66], [0.0, 0.93, 20.27], [2.6, 4.66, 20.27], [3.23, 0.93, 20.27], [0.63, 4.66, 20.27], [0.0, 3.73, 21.89], [2.6, 1.87, 21.89], [3.23, 3.73, 21.89], [0.63, 1.87, 21.89], [0.01, 0.92, 23.5], [2.61, 4.67, 23.5], [3.24, 0.92, 23.48], [0.63, 4.67, 23.49], [0.02, 3.74, 25.11], [2.62, 1.88, 25.07], [3.24, 3.75, 25.11], [0.65, 1.87, 25.09], [0.04, 0.89, 26.71], [2.63, 4.72, 26.74], [3.27, 0.92, 26.68], [0.65, 4.66, 26.74], [5.15, 3.53, 28.17], [2.53, 2.05, 28.06], [3.29, 3.76, 28.27], [0.7, 1.8, 28.26], [5.06, 6.31, 7.6], [2.47, 10.49, 7.6], [3.24, 6.58, 7.35], [0.64, 10.23, 7.35], [5.2, 9.29, 8.92], [2.6, 7.51, 8.92], [3.23, 9.36, 8.97], [0.63, 7.44, 8.97], [5.19, 6.51, 10.6], [2.59, 10.28, 10.6], [3.22, 6.55, 10.57], [0.62, 10.25, 10.57], [0.0, 9.33, 12.19], [2.6, 7.46, 12.19], [3.23, 9.33, 12.19], [0.63, 7.46, 12.19], [0.0, 6.53, 13.81], [2.6, 10.26, 13.81], [3.23, 6.53, 13.81], [0.63, 10.26, 13.81], [0.0, 9.33, 15.42], [2.6, 7.46, 15.42], [3.23, 9.33, 15.42], [0.63, 7.46, 15.42], [0.0, 6.53, 17.04], [2.6, 10.26, 17.04], [3.23, 6.53, 17.04], [0.63, 10.26, 17.04], [0.0, 9.33, 18.66], [2.6, 7.46, 18.66], [3.23, 9.33, 18.66], [0.63, 7.46, 18.66], [0.0, 6.53, 20.27], [2.6, 10.26, 20.27], [3.23, 6.53, 20.27], [0.63, 10.26, 20.27], [0.0, 9.33, 21.89], [2.6, 7.46, 21.89], [3.23, 9.33, 21.89], [0.63, 7.46, 21.89], [0.01, 6.53, 23.51], [2.61, 10.26, 23.51], [3.23, 6.54, 23.5], [0.63, 10.26, 23.5], [0.01, 9.3, 25.11], [2.61, 7.47, 25.12], [3.24, 9.33, 25.12], [0.64, 7.44, 25.11], [0.02, 6.53, 26.78], [2.63, 10.26, 26.77], [3.25, 6.56, 26.75], [0.66, 10.24, 26.71], [5.15, 9.26, 28.25], [2.55, 7.61, 28.24], [3.27, 9.36, 28.34], [0.66, 7.51, 28.28], [2.46, 1.24, 56.65], [0.11, 1.22, 56.65], [1.28, 3.09, 55.01], [3.88, 3.09, 53.96], [1.28, 1.23, 53.0], [3.88, 1.22, 51.97], [5.07, 2.97, 50.33], [2.73, 3.21, 50.28], [1.25, 1.11, 47.01], [4.12, 1.34, 46.98], [0.09, 3.09, 45.33], [2.7, 3.09, 44.31], [0.1, 1.23, 43.32], [2.7, 1.22, 42.3], [3.88, 2.97, 40.66], [1.55, 3.21, 40.61], [0.07, 1.11, 37.34], [2.93, 1.34, 37.31], [4.11, 3.09, 35.66], [1.5, 3.07, 34.63], [4.09, 1.22, 33.64], [1.46, 1.21, 32.6], [2.72, 3.02, 31.12], [0.37, 3.24, 30.94], [2.46, 4.97, 56.65], [0.11, 4.95, 56.65], [1.28, 6.82, 55.01], [3.88, 6.82, 53.96], [1.28, 4.96, 53.0], [3.88, 4.95, 51.97], [5.07, 6.7, 50.33], [2.73, 6.94, 50.28], [1.25, 4.85, 47.01], [4.12, 5.07, 46.98], [0.09, 6.82, 45.33], [2.7, 6.82, 44.31], [0.1, 4.96, 43.32], [2.7, 4.95, 42.3], [3.88, 6.7, 40.66], [1.55, 6.94, 40.61], [0.07, 4.85, 37.34], [2.93, 5.07, 37.31], [4.11, 6.82, 35.66], [1.53, 6.85, 34.64], [4.13, 4.96, 33.68], [1.54, 4.97, 32.67], [2.63, 6.8, 30.82], [0.28, 6.8, 31.17], [2.46, 8.7, 56.65], [0.11, 8.68, 56.65], [1.28, 10.55, 55.01], [3.88, 10.55, 53.96], [1.28, 8.69, 53.0], [3.88, 8.69, 51.97], [5.07, 10.43, 50.33], [2.73, 10.68, 50.28], [1.25, 8.58, 47.01], [4.12, 8.81, 46.98], [0.09, 10.56, 45.33], [2.7, 10.55, 44.31], [0.1, 8.69, 43.32], [2.7, 8.69, 42.3], [3.88, 10.43, 40.66], [1.55, 10.68, 40.61], [0.07, 8.58, 37.34], [2.93, 8.81, 37.31], [4.11, 10.56, 35.66], [1.5, 10.55, 34.61], [4.12, 8.69, 33.65], [1.53, 8.7, 32.59], [2.77, 10.6, 31.1], [0.44, 10.48, 30.72]], "relaxed_positions_A": [[5.06, 0.71, 7.6], [2.47, 4.9, 7.6], [3.24, 0.98, 7.35], [0.64, 4.63, 7.35], [5.2, 3.69, 8.92], [2.6, 1.91, 8.92], [3.23, 3.76, 8.97], [0.63, 1.84, 8.97], [5.19, 0.92, 10.6], [2.59, 4.68, 10.6], [3.22, 0.95, 10.57], [0.62, 4.65, 10.57], [0.0, 3.73, 12.19], [2.6, 1.87, 12.19], [3.23, 3.73, 12.19], [0.63, 1.87, 12.19], [0.0, 0.93, 13.81], [2.6, 4.66, 13.81], [3.23, 0.93, 13.81], [0.63, 4.66, 13.81], [0.0, 3.73, 15.42], [2.6, 1.87, 15.42], [3.23, 3.73, 15.42], [0.63, 1.87, 15.42], [0.0, 0.93, 17.04], [2.6, 4.66, 17.04], [3.23, 0.93, 17.04], [0.63, 4.66, 17.04], [0.0, 3.73, 18.66], [2.6, 1.87, 18.66], [3.23, 3.73, 18.66], [0.63, 1.87, 18.66], [0.0, 0.93, 20.27], [2.6, 4.66, 20.27], [3.23, 0.93, 20.27], [0.63, 4.66, 20.27], [0.0, 3.73, 21.89], [2.6, 1.87, 21.89], [3.23, 3.73, 21.89], [0.63, 1.87, 21.89], [0.01, 0.92, 23.5], [2.61, 4.67, 23.5], [3.24, 0.92, 23.48], [0.63, 4.67, 23.49], [0.01, 3.73, 25.1], [2.61, 1.88, 25.07], [3.24, 3.75, 25.11], [0.64, 1.87, 25.09], [0.02, 0.88, 26.71], [2.62, 4.72, 26.74], [3.26, 0.93, 26.68], [0.64, 4.66, 26.74], [5.12, 3.53, 28.14], [2.51, 2.05, 28.05], [3.27, 3.75, 28.28], [0.68, 1.8, 28.27], [5.06, 6.31, 7.6], [2.47, 10.49, 7.6], [3.24, 6.58, 7.35], [0.64, 10.23, 7.35], [5.2, 9.29, 8.92], [2.6, 7.51, 8.92], [3.23, 9.36, 8.97], [0.63, 7.44, 8.97], [5.19, 6.51, 10.6], [2.59, 10.28, 10.6], [3.22, 6.55, 10.57], [0.62, 10.25, 10.57], [0.0, 9.33, 12.19], [2.6, 7.46, 12.19], [3.23, 9.33, 12.19], [0.63, 7.46, 12.19], [0.0, 6.53, 13.81], [2.6, 10.26, 13.81], [3.23, 6.53, 13.81], [0.63, 10.26, 13.81], [0.0, 9.33, 15.42], [2.6, 7.46, 15.42], [3.23, 9.33, 15.42], [0.63, 7.46, 15.42], [0.0, 6.53, 17.04], [2.6, 10.26, 17.04], [3.23, 6.53, 17.04], [0.63, 10.26, 17.04], [0.0, 9.33, 18.66], [2.6, 7.46, 18.66], [3.23, 9.33, 18.66], [0.63, 7.46, 18.66], [0.0, 6.53, 20.27], [2.6, 10.26, 20.27], [3.23, 6.53, 20.27], [0.63, 10.26, 20.27], [0.0, 9.33, 21.89], [2.6, 7.46, 21.89], [3.23, 9.33, 21.89], [0.63, 7.46, 21.89], [0.0, 6.53, 23.5], [2.61, 10.26, 23.51], [3.23, 6.53, 23.5], [0.63, 10.26, 23.5], [0.01, 9.3, 25.1], [2.6, 7.47, 25.11], [3.24, 9.33, 25.12], [0.63, 7.44, 25.11], [0.01, 6.52, 26.77], [2.62, 10.27, 26.76], [3.24, 6.56, 26.75], [0.65, 10.24, 26.71], [5.12, 9.23, 28.21], [2.53, 7.63, 28.22], [3.25, 9.37, 28.34], [0.65, 7.5, 28.3], [2.46, 1.24, 56.69], [0.11, 1.22, 56.69], [1.29, 3.09, 55.06], [3.89, 3.09, 54.01], [1.29, 1.23, 53.05], [3.89, 1.22, 52.02], [5.07, 2.97, 50.37], [2.74, 3.21, 50.33], [1.26, 1.11, 47.06], [4.12, 1.34, 47.02], [0.1, 3.09, 45.38], [2.7, 3.09, 44.35], [0.1, 1.23, 43.37], [2.7, 1.22, 42.35], [3.88, 2.97, 40.7], [1.55, 3.21, 40.65], [0.07, 1.11, 37.39], [2.93, 1.34, 37.35], [4.11, 3.09, 35.71], [1.51, 3.08, 34.68], [4.1, 1.22, 33.7], [1.48, 1.22, 32.66], [2.74, 3.05, 31.16], [0.37, 3.19, 30.98], [2.46, 4.97, 56.69], [0.11, 4.95, 56.69], [1.29, 6.82, 55.06], [3.89, 6.82, 54.01], [1.29, 4.96, 53.05], [3.89, 4.95, 52.02], [5.07, 6.7, 50.37], [2.74, 6.94, 50.33], [1.26, 4.85, 47.06], [4.12, 5.07, 47.02], [0.1, 6.82, 45.38], [2.7, 6.82, 44.35], [0.1, 4.96, 43.37], [2.7, 4.95, 42.35], [3.88, 6.7, 40.7], [1.55, 6.94, 40.65], [0.07, 4.85, 37.39], [2.93, 5.07, 37.35], [4.11, 6.82, 35.71], [1.53, 6.84, 34.68], [4.13, 4.96, 33.72], [1.53, 4.96, 32.7], [2.63, 6.81, 30.87], [0.27, 6.81, 31.19], [2.46, 8.7, 56.69], [0.11, 8.68, 56.69], [1.29, 10.55, 55.06], [3.89, 10.55, 54.01], [1.29, 8.69, 53.05], [3.89, 8.69, 52.02], [5.07, 10.43, 50.37], [2.74, 10.68, 50.33], [1.26, 8.58, 47.06], [4.12, 8.81, 47.02], [0.1, 10.56, 45.38], [2.7, 10.55, 44.35], [0.1, 8.69, 43.37], [2.7, 8.69, 42.35], [3.88, 10.43, 40.7], [1.55, 10.68, 40.65], [0.07, 8.58, 37.39], [2.93, 8.81, 37.35], [4.11, 10.56, 35.71], [1.5, 10.55, 34.67], [4.12, 8.69, 33.7], [1.52, 8.69, 32.64], [2.78, 10.58, 31.15], [0.43, 10.51, 30.8]], "largest_force_eV_per_A": 0.038}, "run_times": ["structure search with the learned potential PET-MAD and D3 (184 atoms): 388 s on 16 vCPUs (AMD EPYC).", "r²SCAN+rVV10 potentials and edges of a bulk crystal in our DFT code, 2 runs (4 to 8 atoms): 4 to 10 s each on 16 vCPUs (AMD EPYC).", "HSE06 band edges of a bulk crystal in our DFT code, 2 runs (4 to 8 atoms): 9 to 13 s each on 16 vCPUs (AMD EPYC, Intel Xeon).", "r²SCAN+rVV10 relaxation of a slab in our DFT code, 3 runs (72 to 184 atoms): 106 to 1,914 s each on 16 vCPUs (AMD EPYC, Intel Xeon).", "r²SCAN+rVV10 single point of a slab in our DFT code, 3 runs (72 to 184 atoms): 40 to 325 s each on 16 vCPUs (AMD EPYC)."]}